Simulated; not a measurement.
{"formula": "Ca2NiSi2", "space_group": "C2/m", "property": "Bader charges", "method": {"name": "r²SCAN, with Bader's analysis of the density", "program": "our DFT code", "known_error": "In our tests on over 100 crystals, our DFT code's and VASP's mean charges of an element differed by 0.01 e in the median, and by about 0.3 e at most, in perchlorates, where our DFT code's match a calculation with all the electrons."}, "notes": ["Sites are numbered by element in the order of the structure's list, and are given only where an element's atoms differ by 0.05 e or more.", "A Bader charge is not an oxidation state: in a salt it's usually smaller, and in an alloy it also counts how the atoms share the space.", "Our own script averages the atoms' charges, and gives any maximum of the density on a bond between two like atoms of a non-metal or metalloid to those atoms.", "Electrons between the atoms, as in an electride, count as an atom's unless the density has a maximum there."], "values": {"mean_charges_e": {"Ca": 1.34, "Ni": -0.86, "Si": -0.91}, "charges_of_unlike_sites_e": {"Si1": -0.5, "Si2": -1.32}, "mean_basin_volumes_Å3": {"Ca": 14.2, "Ni": 18.8, "Si": 26.7}}, "structure": {"cell": {"a": 10.823, "b": 4.143, "c": 10.181, "beta": 118.26}, "sites": [["Ca", "4i", -0.003, 0, 0.3333], ["Ca", "4i", 0.1902, 0, 0.1078], ["Ni", "4i", 0.2859, 0, 0.6534], ["Si", "4i", 0.314, 0, 0.4378], ["Si", "4i", 0.4964, 0, 0.1182]], "relaxed_in": "r²SCAN", "starting_structure": "a guess, made by putting other elements into a structure that a learned potential had relaxed, and scaling its cell"}, "ground_state": {"method": "r²SCAN", "program": "our DFT code", "energy_above_hull_meV_per_atom": 62, "magnetic_order": "none"}, "run_times": {"this_property": ["Our DFT code, r²SCAN single point with Bader charges (10 atoms, 480 k-points): 16 s on 16 vCPUs (AMD EPYC)."]}}